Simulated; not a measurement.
{"material": "P6₂22 NbGe₂(10-10) on Pnma CaH₂(100)", "family": "metals on semiconductors and insulators", "design": {"substrate": "CaH2", "film": "NbGe2", "fit": 1}, "method": "One abrupt interface between two stoichiometric slabs in vacuum, at 0 K, with the film strained to the substrate. Indices are on the axes of each space group's standard setting. Each crystal was relaxed beforehand in r²SCAN+rVV10 in VASP. The learned potential PET-MAD ranked its faces and endings, and with D3 chose the arrangement, and but for magnetic metals and some other magnets set the film's thinning and inner displacements and each slab's far face, which DFT holds as they are. r²SCAN+rVV10 in our DFT code (PAW, 480 eV, dipole correction) relaxed up to 6 Å on each side of the interface, and the same atoms of each slab alone, for up to three pairs of endings. The values are those of the pair with the highest work of separation less the cost of its two cuts, which is the potential's less what the bare slabs gain in DFT. Band edges are those of the unstrained bulk crystals in HSE06, plus any spin–orbit shift from r²SCAN in VASP, lined up by the atoms' potentials in each slab's middle, and followed to the interface along any field there.", "check_against_measurements": {"summary": "The barriers were compared with published measurements on 249 pairs, whatever face was measured and with a pair's two barriers related by its measured gap, and were 0.45 eV off for electrons and 0.53 for holes (root mean square), with the largest misses on wide gaps. Their differences between two substrates under one metal beat predicting none, though for electrons only narrowly without the gaps of over 5 eV, but those between two metals on one substrate didn't: they were 0.44 eV off against 0.38, though 70% of those measured at 0.2 eV or more had the right sign. The works were compared with those of 62 pairs, mostly from liquid drops on ceramics or glass and then raised by 28% (the median by which the solid metals' calculated surface energies exceed their liquids' measured surface tensions), and were 0.76 J/m² too high on average, most of all on nitrides, SiC and diamond, and their differences were worse than predicting none (1.04 against 0.54 J/m²). The dipole is unchecked. Where two metals' barriers were calculated to differ by 0.65 eV or more, the measured difference was typically a third of that, so a ranking of metals is the calculation's, and may not hold in real contacts. The 25 electron barriers that were calculated at 0.6 eV or less, with 1.5 eV or more for holes, were 0.5 eV too low on average. About a fifth of the library was added after this comparison: most of its magnets, ordered alloys and semimetals, every crystal of over 24 atoms, and those with Pr, Nd or a noble gas. Eleven electron barriers with those metals, seven of them Cr's, were then 0.77 eV off, or 0.43 without Cr on BN, which was 2.2 eV too low. Three more were stopped unfinished.", "properties": {"electron barrier": {"bar": "missed, with an error in a change of substrate of 0.63 eV, against a bar of 0.40 and 1.31 for predicting no change", "least_change_taken_as_resolved": "0.65 eV"}, "hole barrier": {"bar": "missed, with an error in a change of substrate of 0.80 eV, against a bar of 0.40 and 1.71 for predicting no change", "least_change_taken_as_resolved": "0.8 eV"}}, "failed": {"a barrier's change between two metals on one substrate": "an error of 0.44 eV, against a bar of 0.40 and 0.38 for predicting no change", "work of separation": "an error in a change of 1.04 J/m², against a bar of 0.45 and 0.54 for predicting no change"}}, "known_limit": "Against measurements of liquid metals on crystals with a gap, this method's works of separation did worse than predicting no change. They are those of ideal, clean faces, and can be many times the measured ones, above all on diamond, SiC and nitrides.", "warnings": ["Nothing tests how far the two crystals would react in time, or whether this interface could be grown. Other faces, endings or oxygen contents can give very different values."], "caution": "Some of these results are doubtful; see the notes after them.", "substrate": {"formula": "CaH2", "space_group": "Pnma", "lattice_lengths_A": [5.885, 3.543, 6.763], "face": "(100)", "cells_in_the_ending": 1, "outer_planes_before_relaxing": "H, H at 0.7 Å, Ca₂ at 1.3 Å, H at 1.9 Å", "on_the_relaxed_bare_face": "each element's outermost atom lies at a depth of 0.0 Å for H and 0.8 Å for Ca", "hse06_gap_eV": 4.13, "r2scan_rvv10_gap_without_spin_orbit_coupling_eV": 3.54, "spin_orbit_coupling_included": false, "bare_ionisation_energy_eV": 5.91, "bare_electron_affinity_eV": 1.78}, "film": {"formula": "NbGe2", "space_group": "P6_222", "lattice_lengths_A": [4.957, 4.957, 6.768], "face": "(10-10)", "cells_in_the_ending": 1, "outer_planes_before_relaxing": "Nb, Ge₂ at 0.7 Å, Ge at 1.4 Å, Nb₂ at 2.1 Å", "on_the_relaxed_bare_face": "each element's outermost atom lies at a depth of 0.0 Å for Nb and 0.2 Å for Ge", "note": "The lattice lengths are the unstrained crystal's, and the bare levels the strained film's.", "bare_work_function_eV": 3.81}, "fit": "3 cells of NbGe₂(10-10) on 4 of CaH₂(100), with [0001] along [001], in 95.8 Å² and 249 atoms; the film is strained by −0.1% and −4.7% in the plane and +1.1% along its normal", "values": {"electron_barrier_eV": 1.43, "hole_barrier_eV": 2.7, "work_of_separation_J_per_m2": 1.52, "shortest_distance_across_A": 1.91, "interface_dipole_eV": 0.6}, "standard_errors": {}, "definitions": {"electron_barrier_eV": "The substrate's conduction edge less the Fermi level.", "hole_barrier_eV": "The Fermi level less the substrate's valence edge.", "work_of_separation_J_per_m2": "The energy to part the interface into two relaxed slabs, with the film still strained.", "shortest_distance_across_A": "The shortest distance between an atom of the substrate and one of the film.", "interface_dipole_eV": "How far joining raises the film's levels against the substrate's, from where a common vacuum level puts them."}, "search": ["the learned potential PET-MAD, with D3's dispersion, relaxed 32 placings of 2 pairs of endings, and has a work of separation of 1.77 J/m² for this one", "CaH₂ ends, before relaxing and in one cell of its face, in H, H at 0.7 Å, Ca₂ at 1.3 Å, H at 1.9 Å", "NbGe₂ ends, before relaxing and in one cell of its face, in Nb, Ge₂ at 0.7 Å, Ge at 1.4 Å, Nb₂ at 2.1 Å", "NbGe₂ is chiral, and the search may have laid it in either hand"], "other_endings": ["in the same DFT with NbGe₂ ending in Ge₂, Ge at 0.7 Å, Nb₂ at 1.4 Å, Ge at 2.2 Å, which ranks 0.54 J/m² behind: electron barrier 1.75 eV, hole barrier 2.37 eV, dipole +1.11 eV and work of separation 0.98 J/m², with a bare work function of 4.65 eV for NbGe₂ and Ge–H nearest across (its joined cell's furthest atom, of H, moved 0.85 Å; less sure, for the start of a reaction or of mixing)"], "bonding": "shortest distance across 1.91 Å (Nb–H, the film's atom first); contacts within 1.17 times their covalent radii and 0.7 Å of both atoms' shortest: Nb–H 5.2 per nm² at 1.91–1.93 Å, Ge–Ca 4.2 per nm² at 3.04–3.27 Å", "structure": {"cell_A": [[0.0, 6.763, 0.0], [-14.171, 0.0, 0.0], [0.0, 0.0, 48.0]], "symbols": "H H Ca Ca H H H H Ca Ca H H H H Ca Ca H H H H Ca Ca H H H H Ca Ca H H H H Ca Ca H H H H Ca Ca H H H H Ca Ca H H H H Ca Ca H H H H Ca Ca H H H H Ca Ca H H H H Ca Ca H H H H Ca Ca H H H H Ca Ca H H H H Ca Ca H H H H Ca Ca H H H H Ca Ca H H H H Ca Ca H H H H Ca Ca H H H H Ca Ca H H H H Ca Ca H H H H Ca Ca H H H H Ca Ca H H H H Ca Ca H H H H Ca Ca H H H H Ca Ca H H H H Ca Ca H H H H Ca Ca H H Ge Ge Ge Nb Nb Ge Ge Ge Nb Ge Ge Ge Nb Nb Ge Ge Ge Nb Ge Ge Ge Nb Nb Ge Ge Ge Nb Ge Ge Ge Nb Nb Ge Ge Ge Nb Ge Ge Ge Nb Nb Ge Ge Ge Nb Ge Ge Ge Nb Nb Ge Ge Ge Nb Ge Ge Ge Nb Nb Ge Ge Ge Nb Ge Ge Ge Nb Nb Ge Ge Ge Nb Ge Ge Ge Nb Nb Ge Ge Ge Nb", "substrate_atoms": 168, "positions_from_the_learned_potential_A": [[-7.97, 5.53, 7.41], [-7.97, 2.77, 7.65], [-9.74, 4.23, 8.26], [-7.97, 0.72, 8.59], [-9.74, 6.34, 9.14], [-9.74, 2.2, 9.74], [-7.97, 4.6, 10.09], [-7.97, 0.49, 10.82], [-9.74, 5.99, 11.35], [-7.97, 2.64, 11.44], [-9.74, 3.86, 12.04], [-9.74, 1.19, 12.7], [-7.97, 5.57, 13.02], [-7.97, 2.89, 13.7], [-9.74, 4.14, 14.27], [-7.97, 0.76, 14.39], [-9.74, 6.28, 14.96], [-9.74, 2.19, 15.64], [-7.97, 4.57, 15.96], [-7.97, 0.49, 16.65], [-9.74, 6.0, 17.21], [-7.97, 2.62, 17.33], [-9.74, 3.87, 17.9], [-9.74, 1.19, 18.59], [-7.97, 5.57, 18.9], [-7.97, 2.89, 19.59], [-9.74, 4.14, 20.15], [-7.97, 0.76, 20.28], [-9.74, 6.28, 20.84], [-9.74, 2.19, 21.53], [-7.97, 4.57, 21.84], [-8.0, 0.51, 22.54], [-9.74, 5.98, 23.12], [-7.98, 2.67, 23.16], [-9.77, 3.85, 23.84], [-9.81, 1.14, 24.56], [-7.9, 5.64, 24.66], [-8.03, 3.0, 25.39], [-9.79, 4.05, 26.18], [-7.92, 0.87, 25.95], [-9.26, 6.07, 27.0], [-9.55, 1.95, 27.22], [-4.43, 5.53, 7.41], [-4.43, 2.77, 7.65], [-6.2, 4.23, 8.26], [-4.43, 0.72, 8.59], [-6.2, 6.34, 9.14], [-6.2, 2.2, 9.74], [-4.43, 4.6, 10.09], [-4.43, 0.49, 10.82], [-6.2, 5.99, 11.35], [-4.43, 2.64, 11.44], [-6.2, 3.86, 12.04], [-6.2, 1.19, 12.7], [-4.43, 5.57, 13.02], [-4.43, 2.89, 13.7], [-6.2, 4.14, 14.27], [-4.43, 0.76, 14.39], [-6.2, 6.28, 14.96], [-6.2, 2.19, 15.64], [-4.43, 4.57, 15.96], [-4.43, 0.49, 16.65], [-6.2, 6.0, 17.21], [-4.43, 2.62, 17.33], [-6.2, 3.87, 17.9], [-6.2, 1.19, 18.59], [-4.43, 5.57, 18.9], [-4.43, 2.89, 19.59], [-6.2, 4.14, 20.15], [-4.43, 0.76, 20.28], [-6.2, 6.28, 20.84], [-6.2, 2.19, 21.53], [-4.43, 4.57, 21.84], [-4.42, 0.49, 22.52], [-6.21, 5.99, 23.04], [-4.45, 2.64, 23.14], [-6.19, 3.86, 23.75], [-6.19, 1.16, 24.32], [-4.42, 5.59, 24.62], [-4.35, 2.9, 25.38], [-6.18, 4.07, 26.03], [-4.54, 0.73, 25.95], [-6.89, 6.06, 27.11], [-6.17, 1.95, 26.72], [-0.88, 5.53, 7.41], [-0.89, 2.77, 7.65], [-2.66, 4.23, 8.26], [-0.89, 0.72, 8.59], [-2.66, 6.34, 9.14], [-2.66, 2.2, 9.74], [-0.89, 4.6, 10.09], [-0.89, 0.49, 10.82], [-2.66, 5.99, 11.35], [-0.89, 2.64, 11.44], [-2.66, 3.86, 12.04], [-2.66, 1.19, 12.7], [-0.89, 5.57, 13.02], [-0.89, 2.89, 13.7], [-2.66, 4.14, 14.27], [-0.89, 0.76, 14.39], [-2.66, 6.28, 14.96], [-2.66, 2.19, 15.64], [-0.89, 4.57, 15.96], [-0.89, 0.49, 16.65], [-2.66, 6.0, 17.21], [-0.89, 2.62, 17.33], [-2.66, 3.87, 17.9], [-2.66, 1.19, 18.59], [-0.89, 5.57, 18.9], [-0.89, 2.89, 19.59], [-2.66, 4.14, 20.15], [-0.89, 0.76, 20.28], [-2.66, 6.28, 20.84], [-2.66, 2.19, 21.53], [-0.89, 4.57, 21.84], [-0.86, 0.47, 22.55], [-2.66, 6.01, 23.03], [-0.89, 2.59, 23.19], [-2.64, 3.86, 23.67], [-2.61, 1.1, 24.53], [-0.88, 5.54, 24.87], [-0.99, 2.86, 25.5], [-2.71, 4.24, 25.84], [-0.86, 0.72, 26.24], [-4.45, 5.25, 27.05], [-2.64, 6.34, 26.83], [-11.51, 5.53, 7.41], [-11.51, 2.77, 7.65], [-13.28, 4.23, 8.26], [-11.51, 0.72, 8.59], [-13.29, 6.34, 9.14], [-13.28, 2.2, 9.74], [-11.52, 4.6, 10.09], [-11.52, 0.49, 10.82], [-13.29, 5.99, 11.35], [-11.51, 2.64, 11.44], [-13.29, 3.86, 12.04], [-13.29, 1.19, 12.7], [-11.51, 5.57, 13.02], [-11.51, 2.89, 13.7], [-13.29, 4.14, 14.27], [-11.51, 0.76, 14.39], [-13.29, 6.28, 14.96], [-13.29, 2.19, 15.64], [-11.51, 4.57, 15.96], [-11.51, 0.49, 16.65], [-13.29, 6.0, 17.21], [-11.51, 2.62, 17.33], [-13.29, 3.87, 17.9], [-13.29, 1.19, 18.59], [-11.51, 5.57, 18.9], [-11.51, 2.89, 19.59], [-13.29, 4.14, 20.15], [-11.51, 0.76, 20.28], [-13.29, 6.28, 20.84], [-13.29, 2.19, 21.53], [-11.51, 4.57, 21.84], [-11.52, 0.46, 22.56], [-13.27, 5.98, 23.11], [-11.5, 2.58, 23.24], [-13.28, 3.83, 23.78], [-13.29, 1.14, 24.6], [-11.41, 5.56, 24.98], [-11.5, 2.82, 25.55], [-13.31, 3.97, 25.99], [-11.4, 0.77, 26.42], [-13.21, 6.11, 26.77], [-13.49, 2.06, 27.2], [-11.45, 3.71, 40.59], [-0.04, 1.2, 40.58], [-12.84, 5.83, 39.9], [-13.96, 3.56, 39.11], [-11.71, 1.34, 39.11], [-1.02, 5.83, 38.57], [-14.06, 1.3, 37.73], [-11.62, 3.6, 37.73], [-12.84, 5.83, 36.93], [-14.04, 3.57, 36.29], [-11.63, 1.33, 36.29], [-1.03, 5.83, 35.6], [-11.66, 3.55, 34.81], [-14.02, 1.35, 34.81], [-12.84, 5.83, 34.05], [-11.68, 1.34, 33.34], [-13.99, 3.57, 33.35], [-1.04, 5.83, 32.68], [-11.67, 3.6, 31.92], [-14.01, 1.31, 31.91], [-12.83, 5.85, 31.32], [-13.99, 3.58, 30.54], [-11.63, 1.36, 30.49], [-1.1, 5.76, 29.7], [-13.77, 1.5, 28.87], [-11.78, 3.51, 28.84], [-12.96, 5.78, 28.62], [-2.0, 3.71, 40.59], [-4.77, 1.2, 40.58], [-3.39, 5.83, 39.9], [-4.52, 3.56, 39.11], [-2.26, 1.34, 39.11], [-5.75, 5.83, 38.57], [-4.61, 1.3, 37.73], [-2.17, 3.6, 37.73], [-3.39, 5.83, 36.93], [-4.59, 3.57, 36.29], [-2.19, 1.33, 36.29], [-5.75, 5.83, 35.6], [-2.21, 3.55, 34.81], [-4.57, 1.35, 34.81], [-3.39, 5.83, 34.05], [-2.23, 1.34, 33.34], [-4.55, 3.57, 33.34], [-5.76, 5.83, 32.67], [-2.22, 3.59, 31.9], [-4.55, 1.3, 31.91], [-3.39, 5.83, 31.28], [-4.58, 3.54, 30.53], [-2.19, 1.36, 30.51], [-5.75, 5.83, 29.65], [-4.44, 1.39, 28.93], [-2.42, 3.43, 28.82], [-3.4, 5.83, 28.52], [-6.72, 3.71, 40.59], [-9.49, 1.2, 40.58], [-8.11, 5.83, 39.9], [-9.24, 3.56, 39.11], [-6.99, 1.34, 39.11], [-10.47, 5.83, 38.57], [-9.33, 1.3, 37.73], [-6.89, 3.6, 37.73], [-8.12, 5.83, 36.93], [-9.31, 3.57, 36.29], [-6.91, 1.33, 36.29], [-10.48, 5.83, 35.6], [-6.93, 3.55, 34.81], [-9.3, 1.35, 34.81], [-8.11, 5.83, 34.05], [-6.96, 1.34, 33.34], [-9.27, 3.57, 33.35], [-10.48, 5.83, 32.68], [-6.95, 3.6, 31.91], [-9.29, 1.31, 31.92], [-8.13, 5.84, 31.28], [-9.31, 3.58, 30.54], [-6.93, 1.34, 30.53], [-10.55, 5.79, 29.53], [-9.2, 1.42, 28.92], [-7.13, 3.49, 28.92], [-8.13, 5.81, 28.55]], "relaxed_positions_A": [[-7.97, 5.53, 7.41], [-7.97, 2.77, 7.65], [-9.74, 4.23, 8.26], [-7.97, 0.72, 8.59], [-9.74, 6.34, 9.14], [-9.74, 2.2, 9.74], [-7.97, 4.6, 10.09], [-7.97, 0.49, 10.82], [-9.74, 5.99, 11.35], [-7.97, 2.64, 11.44], [-9.74, 3.86, 12.04], [-9.74, 1.19, 12.7], [-7.97, 5.57, 13.02], [-7.97, 2.89, 13.7], [-9.74, 4.14, 14.27], [-7.97, 0.76, 14.39], [-9.74, 6.28, 14.96], [-9.74, 2.19, 15.64], [-7.97, 4.57, 15.96], [-7.97, 0.49, 16.65], [-9.74, 6.0, 17.21], [-7.97, 2.62, 17.33], [-9.74, 3.87, 17.9], [-9.74, 1.19, 18.59], [-7.97, 5.57, 18.9], [-7.97, 2.89, 19.59], [-9.74, 4.14, 20.15], [-7.97, 0.76, 20.28], [-9.74, 6.28, 20.84], [-9.74, 2.19, 21.53], [-7.97, 4.57, 21.84], [-7.98, 0.51, 22.52], [-9.74, 6.02, 23.12], [-7.97, 2.67, 23.19], [-9.77, 3.88, 23.79], [-9.78, 1.21, 24.5], [-7.96, 5.66, 24.68], [-7.98, 3.01, 25.38], [-9.75, 4.06, 26.1], [-7.97, 0.9, 26.02], [-9.24, 6.02, 27.06], [-9.59, 2.04, 27.13], [-4.43, 5.53, 7.41], [-4.43, 2.77, 7.65], [-6.2, 4.23, 8.26], [-4.43, 0.72, 8.59], [-6.2, 6.34, 9.14], [-6.2, 2.2, 9.74], [-4.43, 4.6, 10.09], [-4.43, 0.49, 10.82], [-6.2, 5.99, 11.35], [-4.43, 2.64, 11.44], [-6.2, 3.86, 12.04], [-6.2, 1.19, 12.7], [-4.43, 5.57, 13.02], [-4.43, 2.89, 13.7], [-6.2, 4.14, 14.27], [-4.43, 0.76, 14.39], [-6.2, 6.28, 14.96], [-6.2, 2.19, 15.64], [-4.43, 4.57, 15.96], [-4.43, 0.49, 16.65], [-6.2, 6.0, 17.21], [-4.43, 2.62, 17.33], [-6.2, 3.87, 17.9], [-6.2, 1.19, 18.59], [-4.43, 5.57, 18.9], [-4.43, 2.89, 19.59], [-6.2, 4.14, 20.15], [-4.43, 0.76, 20.28], [-6.2, 6.28, 20.84], [-6.2, 2.19, 21.53], [-4.43, 4.57, 21.84], [-4.42, 0.49, 22.52], [-6.22, 5.99, 23.06], [-4.44, 2.63, 23.19], [-6.18, 3.87, 23.79], [-6.18, 1.16, 24.34], [-4.41, 5.58, 24.67], [-4.33, 2.89, 25.45], [-6.15, 4.04, 26.14], [-4.56, 0.71, 26.02], [-6.93, 6.06, 27.14], [-6.19, 1.92, 26.74], [-0.88, 5.53, 7.41], [-0.89, 2.77, 7.65], [-2.66, 4.23, 8.26], [-0.89, 0.72, 8.59], [-2.66, 6.34, 9.14], [-2.66, 2.2, 9.74], [-0.89, 4.6, 10.09], [-0.89, 0.49, 10.82], [-2.66, 5.99, 11.35], [-0.89, 2.64, 11.44], [-2.66, 3.86, 12.04], [-2.66, 1.19, 12.7], [-0.89, 5.57, 13.02], [-0.89, 2.89, 13.7], [-2.66, 4.14, 14.27], [-0.89, 0.76, 14.39], [-2.66, 6.28, 14.96], [-2.66, 2.19, 15.64], [-0.89, 4.57, 15.96], [-0.89, 0.49, 16.65], [-2.66, 6.0, 17.21], [-0.89, 2.62, 17.33], [-2.66, 3.87, 17.9], [-2.66, 1.19, 18.59], [-0.89, 5.57, 18.9], [-0.89, 2.89, 19.59], [-2.66, 4.14, 20.15], [-0.89, 0.76, 20.28], [-2.66, 6.28, 20.84], [-2.66, 2.19, 21.53], [-0.89, 4.57, 21.84], [-0.87, 0.48, 22.53], [-2.66, 6.03, 23.04], [-0.89, 2.6, 23.21], [-2.64, 3.88, 23.69], [-2.63, 1.13, 24.52], [-0.9, 5.59, 24.87], [-0.99, 2.9, 25.5], [-2.7, 4.27, 25.88], [-0.86, 0.79, 26.27], [-4.41, 5.28, 27.11], [-2.59, 6.36, 26.93], [-11.51, 5.53, 7.41], [-11.51, 2.77, 7.65], [-13.28, 4.23, 8.26], [-11.51, 0.72, 8.59], [-13.29, 6.34, 9.14], [-13.28, 2.2, 9.74], [-11.52, 4.6, 10.09], [-11.52, 0.49, 10.82], [-13.29, 5.99, 11.35], [-11.51, 2.64, 11.44], [-13.29, 3.86, 12.04], [-13.29, 1.19, 12.7], [-11.51, 5.57, 13.02], [-11.51, 2.89, 13.7], [-13.29, 4.14, 14.27], [-11.51, 0.76, 14.39], [-13.29, 6.28, 14.96], [-13.29, 2.19, 15.64], [-11.51, 4.57, 15.96], [-11.51, 0.49, 16.65], [-13.29, 6.0, 17.21], [-11.51, 2.62, 17.33], [-13.29, 3.87, 17.9], [-13.29, 1.19, 18.59], [-11.51, 5.57, 18.9], [-11.51, 2.89, 19.59], [-13.29, 4.14, 20.15], [-11.51, 0.76, 20.28], [-13.29, 6.28, 20.84], [-13.29, 2.19, 21.53], [-11.51, 4.57, 21.84], [-11.52, 0.48, 22.54], [-13.27, 6.02, 23.12], [-11.49, 2.59, 23.25], [-13.28, 3.86, 23.77], [-13.33, 1.21, 24.56], [-11.43, 5.62, 24.98], [-11.5, 2.87, 25.48], [-13.29, 3.98, 26.0], [-11.43, 0.88, 26.51], [-13.24, 6.1, 26.84], [-13.4, 2.07, 27.14], [-11.45, 3.67, 40.69], [-0.05, 1.16, 40.68], [-12.84, 5.79, 40.0], [-13.97, 3.53, 39.21], [-11.71, 1.3, 39.21], [-1.03, 5.8, 38.67], [-14.06, 1.26, 37.83], [-11.62, 3.56, 37.83], [-12.84, 5.8, 37.04], [-14.04, 3.53, 36.39], [-11.64, 1.29, 36.39], [-1.03, 5.79, 35.71], [-11.66, 3.52, 34.91], [-14.02, 1.31, 34.91], [-12.84, 5.8, 34.15], [-11.67, 1.31, 33.43], [-14.01, 3.52, 33.43], [-1.04, 5.79, 32.79], [-11.69, 3.54, 32.0], [-13.99, 1.27, 31.99], [-12.83, 5.81, 31.43], [-14.03, 3.53, 30.61], [-11.62, 1.3, 30.5], [-1.08, 5.74, 29.89], [-13.8, 1.49, 28.94], [-11.86, 3.47, 28.89], [-12.99, 5.81, 28.72], [-2.01, 3.67, 40.69], [-4.77, 1.16, 40.68], [-3.39, 5.79, 40.0], [-4.52, 3.53, 39.21], [-2.27, 1.3, 39.21], [-5.75, 5.8, 38.67], [-4.61, 1.26, 37.83], [-2.17, 3.56, 37.83], [-3.4, 5.8, 37.04], [-4.59, 3.53, 36.39], [-2.19, 1.29, 36.39], [-5.76, 5.79, 35.71], [-2.22, 3.52, 34.91], [-4.58, 1.31, 34.91], [-3.4, 5.8, 34.15], [-2.22, 1.31, 33.42], [-4.57, 3.52, 33.42], [-5.76, 5.8, 32.76], [-2.25, 3.55, 31.98], [-4.55, 1.28, 31.99], [-3.41, 5.8, 31.38], [-4.61, 3.53, 30.57], [-2.18, 1.3, 30.55], [-5.75, 5.81, 29.74], [-4.43, 1.39, 28.98], [-2.46, 3.38, 28.86], [-3.37, 5.82, 28.61], [-6.73, 3.67, 40.69], [-9.5, 1.16, 40.68], [-8.12, 5.79, 40.0], [-9.25, 3.53, 39.21], [-6.99, 1.3, 39.21], [-10.48, 5.8, 38.67], [-9.34, 1.26, 37.83], [-6.9, 3.56, 37.83], [-8.12, 5.8, 37.04], [-9.32, 3.53, 36.39], [-6.92, 1.29, 36.39], [-10.48, 5.79, 35.71], [-6.94, 3.52, 34.91], [-9.3, 1.31, 34.91], [-8.12, 5.8, 34.15], [-6.95, 1.31, 33.42], [-9.29, 3.52, 33.43], [-10.48, 5.8, 32.78], [-6.98, 3.57, 31.98], [-9.28, 1.27, 31.99], [-8.14, 5.81, 31.37], [-9.35, 3.55, 30.62], [-6.91, 1.31, 30.58], [-10.56, 5.73, 29.66], [-9.15, 1.42, 28.98], [-7.23, 3.43, 28.96], [-8.14, 5.8, 28.62]], "largest_force_eV_per_A": 0.034}, "notes_on_the_results": {"warnings": ["The joined cell has rearranged, moving an atom of H in CaH₂ by 2.6 Å, and another search could end elsewhere."]}, "run_times": ["structure search with the learned potential PET-MAD and D3 (249 atoms): 298 s on 16 vCPUs (Intel Xeon).", "r²SCAN+rVV10 potentials and edges of a bulk crystal in our DFT code (12 atoms): 4 s on 16 vCPUs (AMD EPYC).", "HSE06 band edges of a bulk crystal in our DFT code (12 atoms): 5 s on 16 vCPUs (AMD EPYC).", "r²SCAN+rVV10 relaxation of a slab in our DFT code, 5 runs (81 to 249 atoms): 130 to 2,413 s each on 16 vCPUs (AMD EPYC, Intel Xeon).", "r²SCAN+rVV10 single point of a slab in our DFT code, 2 runs (249 atoms): 203 to 292 s each on 60 vCPUs (Intel Xeon).", "r²SCAN+rVV10 single point of a slab in our DFT code, 3 runs (81 to 168 atoms): 70 to 100 s each on 16 vCPUs (AMD EPYC)."]}